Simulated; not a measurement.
{"formula": "TcPO5", "space_group": "C2/c", "property": "altermagnetism and spin splitting", "method": {"name": "r²SCAN", "program": "dft", "known_error": "Its classing of a given order agreed with a second analysis for all 137 antiferromagnets in our tests, so it is as sure as the calculated order and structure."}, "notes": ["These values belong to the calculated collinear order, which may well not be the real one, and another order would have others.", "In the calculated order, spins are opposed in all of the Tc–Tc pairs at 3.57 Å and in none at 3.62 Å. The real crystal's pattern can be another.", "The remaining notes are on the crystal's structure and ground state.", "r²SCAN can choose the wrong magnetic order, or give one to a crystal that really has none."], "caution": "The crystal's structure or ground state is in some doubt; see the notes after the results.", "values": {"is_altermagnet": false, "largest_spin_moment_within_a_sphere_μB": 0.55, "best_other_order_less_best_altermagnet_meV_per_magnetic_atom": -8.9}, "structure": {"cell": {"a": 12.175, "b": 12.625, "c": 5.215, "beta": 89.93}, "sites": [["Tc", "8f", 0.1485, 0.0968, 0.2525], ["P", "8f", 0.1182, 0.2717, 0.7748], ["O", "4e", 0, 0.077, 0.25], ["O", "4e", 0, 0.6745, 0.25], ["O", "8f", 0.1268, 0.1852, 0.5786], ["O", "8f", 0.129, 0.2325, 0.0497], ["O", "8f", 0.1694, 0.0187, 0.965], ["O", "8f", 0.1942, 0.3655, 0.7251]], "relaxed_in": "r²SCAN", "starting_structure": "a guess, made by putting other elements into another crystal's structure, and relaxing or resizing it with learned potentials"}, "ground_state": {"method": "r²SCAN", "program": "dft", "energy_above_hull_meV_per_atom": 0, "magnetic_order": "antiferromagnetic"}, "notes_on_the_results": {"notes": ["It isn't an altermagnet, since an inversion takes one spin's atoms to the other's, which makes the two spins' bands the same at every k-point. Of the orders that were searched, the best altermagnet lies 8.9 meV per Tc higher. That compares the best order of each sort on the structure and k-points of the search's rougher runs, and so leaves out what each gains by relaxing.", "The remaining notes are on the crystal's structure and ground state.", "Without a U, the gap in r²SCAN of a compound with moments on an open d shell can be several times too narrow."]}}